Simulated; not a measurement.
{"property": "how strain changes a point defect's energies", "host": "zinc-blende GaP", "formula": "GaP", "defect": "S on a site of P paired with Zn on a site of Ga", "symbol": "S_P–Zn_Ga", "method": "Plane-wave PAW DFT, in a supercell of 256 sites with one k-point away from Γ, Gaussian smearing of 0.01 eV and no symmetry, at 0 K and without vibrations, dispersion or spin–orbit coupling. Each charge starts from its own lowest site, structure and spin, which a search of many sites, rebonded shapes and random moves had found in r²SCAN and HSE06, without strain and with an older build. HSE06 relaxed the atoms to 0.005 eV/Å without strain, and to 0.01 at each strain of the series. DD-r²SCAN and r²SCAN each moved the atoms again, without strain. Each method has its own lattice and elastic constants, and its cutoff's middle is 390 eV in HSE06, 450 eV in DD-r²SCAN and 450 eV in r²SCAN. DD-r²SCAN is a dielectric-dependent global hybrid on r²SCAN, whose 10.7% of exact exchange is the inverse of r²SCAN's optical permittivity. G₀W₀ gives only the slope of the host's gap, on r²SCAN's orbitals and lattice and among 6×6×6 k-points. Each relaxed cell was searched for lower electronic states. A strained one starts from the unstrained structure and magnetic order, so another form may come lower under strain. Dipoles come from the stress less the perfect supercell's, averaged over the defect's own symmetry.", "known_error": "Against measurements, and as a share of their mean size, HSE06 missed the volumes of 12 dopants in Si, Ge, GaAs and diamond by 20% on average, the pressure shifts of 16 levels in Si, Ge, GaAs and InP by 19%, and the traceless dipoles of 6 defects in Si and diamond by 26%, with every clear sign right. Most of those levels' shifts are largely the band's own. No other host was checked, and so no oxide or nitride.", "definitions": "Strain and stress are positive in tension. The conventional cell's a lies along x and its b in the plane of x and y, and tensors are listed as xx, yy, zz, yz, xz and xy. The elastic dipole is minus the formation energy's slope in the strain, with the atoms' chemical potentials fixed. The relaxation volume is that energy's slope in the pressure, where 1 Å³ is 6.24 meV/GPa. It's the crystal's change of volume at a fixed number of sites. An atom's listed neighbours are only its nearest, and may leave out bonds that are over about a tenth longer. Under biaxial strain the crystal is a film on the named plane with a free face, and under uniaxial stress a bar along the named direction with free sides, both by linear elasticity. Slopes are for the printed orientation under each equivalent plane or direction. The series takes at each sign the one that lowers the energy most, as if the defect could turn.", "notes": [], "host_crystal": {"space_group": "F-43m", "a_b_c_Å": {"HSE06": [5.465, 5.465, 5.465], "DD-r²SCAN": [5.444, 5.444, 5.444], "r²SCAN": [5.452, 5.452, 5.452]}, "volume_per_atom_Å3": {"HSE06": 20.4, "DD-r²SCAN": 20.17, "r²SCAN": 20.26}, "bulk_modulus_GPa": {"HSE06": 88, "DD-r²SCAN": 91, "r²SCAN": 88}, "elastic_constants_in_HSE06_GPa": {"C11": 142, "C12": 61, "C44": 72}, "band_gap_eV": {"HSE06": 2.27, "DD-r²SCAN": 2.35, "r²SCAN": 1.85}, "gap_under_pressure_meV_per_GPa": {"HSE06": -20.1, "DD-r²SCAN": -17.8, "r²SCAN": -19.1, "G₀W₀": -13.3}}, "states": [{"charge": 0, "net_spin_μB": 0, "structure_in_HSE06": {"point_group_within_0.04_Å": "3m", "in_words": "One Zn has 3 P at 2.35 Å and 1 S at 2.50 Å, and lies on a site of Ga, which in the perfect crystal has 4 neighbours at a mean 2.37 Å. One S has 3 Ga at 2.41 Å and 1 Zn at 2.50 Å, and lies on a site of P, which in the perfect crystal has 4 neighbours at a mean 2.37 Å.", "nearest_atoms_Å": ["Zn -0.72 0.72 -0.72", "S 0.72 -0.72 0.72", "P -2.04 -0.70 -2.04", "P 0.70 2.04 -2.04", "P -2.04 2.04 0.70", "Ga -0.70 -2.10 2.10", "Ga 2.10 0.70 2.10", "Ga 2.10 -2.10 -0.70"]}, "Bader_charges_and_volumes_in_HSE06": "Zn +0.74 e and 14.4 Å³; S -0.99 e and 26.6 Å³; the perfect host's Ga +0.97 e and 14.6 Å³; the perfect host's P -0.97 e and 26.2 Å³", "elastic_dipole_eV": {"HSE06": [0.2, 0.2, 0.2, 0.1, -0.1, 0.1], "DD-r²SCAN": [0.0, 0.0, 0.0, 0.1, -0.1, 0.1], "r²SCAN": [-0.1, -0.1, -0.1, 0.1, -0.1, 0.1]}, "relaxation_volume_Å3": {"HSE06": 0.4, "DD-r²SCAN": 0.0, "r²SCAN": -0.2}, "slopes_of_the_formation_energy": {"meV_per_%_of_biaxial_strain": {"(0 0 1), (0 1 0), (1 0 0)": {"HSE06": -2, "DD-r²SCAN": 0, "r²SCAN": 1}}, "meV_per_%_of_strain_under_uniaxial_stress": {"[1 1 0], [1 0 -1], [0 1 1]": {"HSE06": -2, "DD-r²SCAN": -1, "r²SCAN": 0}, "[1 -1 0], [0 1 -1], [1 0 1]": {"HSE06": 0, "DD-r²SCAN": 1, "r²SCAN": 1}}}}], "agreement_of_the_methods": "Each of the defect's volumes and slopes has 3 methods. All are close to zero in every method.", "series_in_HSE06": {"hydrostatic_pressure": {"volume_change_%": [-1.5, 0.0, 1.5], "pressure_GPa": [1.36, 0.0, -1.27], "band_gap_eV": [2.246, 2.271, 2.295], "charge_0": {"change_in_formation_energy_meV": [2, 0, -4], "mean_distance_from_Zn_to_its_3_nearest_P_Å": [2.335, 2.347, 2.358], "mean_distance_from_S_to_its_3_nearest_Ga_Å": [2.395, 2.408, 2.421]}}, "biaxial_strain_on_(0 0 1)_unless_another_is_named": {"strain_%": [-2.0, -1.0, 0.0, 1.0, 2.0], "stress_GPa": [-3.21, -1.55, 0.0, 1.46, 2.82], "volume_change_per_unit_strain": 1.14, "band_gap_eV": [2.046, 2.16, 2.271, 2.114, 1.959], "charge_0": {"change_in_formation_energy_meV": [-5, 0, 0, -5, -14], "mean_distance_from_Zn_to_its_3_nearest_P_Å": [2.329, 2.338, 2.347, 2.356, 2.365], "mean_distance_from_S_to_its_3_nearest_Ga_Å": [2.388, 2.398, 2.408, 2.418, 2.428]}}, "uniaxial_stress_along_[1 1 0]_unless_another_is_named": {"strain_%": [-1.0, 0.0, 1.0], "stress_GPa": [-1.5, 0.0, 1.44], "volume_change_per_unit_strain": 0.56, "band_gap_eV": [2.175, 2.271, 2.183], "charge_0": {"direction": ["[1 -1 0]", null, "[1 1 0]"], "change_in_formation_energy_meV": [-1, 0, -3], "mean_distance_from_Zn_to_its_3_nearest_P_Å": [2.344, 2.347, 2.353], "mean_distance_from_S_to_its_3_nearest_Ga_Å": [2.405, 2.408, 2.415]}}}, "run_times": ["HSE06 relaxation and search for lower states of the perfect supercell, in the DFT code (256 atoms): 56 s on one H200.", "HSE06 relaxation and search for lower states, in the DFT code (256 atoms): 64 s on one H100.", "HSE06 relaxations and searches for lower states under strain of the perfect supercell, in the DFT code, 3 runs (256 atoms): 96 to 100 s each on one H200.", "HSE06 relaxations and searches for lower states under strain of the perfect supercell, in the DFT code (256 atoms): 179 s on one H100.", "HSE06 relaxations and searches for lower states under strain, in the DFT code (256 atoms): 459 s on one H100.", "DD-r²SCAN relaxation and search for lower states of the perfect supercell, in the DFT code (256 atoms): 72 s on one H100.", "DD-r²SCAN relaxation and search for lower states, in the DFT code (256 atoms): 83 s on one H100.", "r²SCAN relaxation and search for lower states of the perfect supercell, in the DFT code (256 atoms): 176 s on 32 vCPUs (AMD EPYC).", "r²SCAN relaxation and search for lower states, in the DFT code (256 atoms): 260 s on 32 vCPUs (AMD EPYC 9755)."]}